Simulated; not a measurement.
{"reaction": "Ru(C6H6) + CH4 → RuH(C6H6)(CH3)", "what": "Oxidative addition in the gas: the metal inserts into the C–H bond of CH4.", "abbreviations": {"C6H6": "benzene, C6H6"}, "about": "One reaction of two uncharged molecules in the gas. The first is a precursor for atomic layer or chemical vapour deposition, a fragment of one or the product of its earlier exchanges, and the other a co-reactant, etchant, by-product or radical that it may meet. Such reactions run where doses overlap, and are only analogues of those on a surface. The reaction was listed by rule, so the same pair may react faster in another way, and its molecules may never have been made. Each is taken as a monomer, though some, such as BH3 and many of Al's, dimerise. Formulas show which atoms are joined, and no multiple bonds.", "method": {"program": "PySCF 2.15.1, in Gaussian basis sets with density fitting. Elements beyond Kr have scalar-relativistic core potentials, and lighter ones no relativity.", "search": "The learned potential OrbMol-v2 searched each molecule's shapes, conformers and spins. It sought the path from random guesses with the bonds half made, and by drawing the free molecules together, and followed each saddle down on both sides. Isomers of one complex are taken to interconvert freely.", "structures": "The lowest few forms of each molecule and the lowest path's saddles were relaxed in ωB97X-D3(BJ), in def2-TZVP with def2-SVP on C and H. So were that path's intermediates, and the reactants' complex and the deepest one where the potential binds them by over 34 kJ/mol, in one whole spin. That functional also gave the harmonic vibrations (by finite differences), the dipoles, the Mayer bond orders and the Hirshfeld charges, whose free atoms are spherical, spin-restricted Hartree–Fock ones. A structure that is marked as repeated is ωB97X-V's instead, as are its vibrations.", "energies": "Single points on those structures in def2-TZVPD, with no counterpoise correction. ωB97M-V is the main method, and each molecule has the spin that is lowest in it. Open shells are unrestricted, and so is a singlet saddle, pair's complex or molecule with a partly filled d shell, where ωB97X-D3(BJ) finds that lower. Those states were tested for stability only in that functional, from which the others start. The d⁰ molecules of Cr, Ru and Os were tested too, unless a doubt says otherwise, but are taken as open shells only where all four functionals prefer that by 8 kJ/mol or more, since exact exchange favours it. Other singlet molecules are restricted and untested. r²SCAN has no exact exchange, and usually puts barriers too low. Spin–orbit coupling is left out, but for the levels of free O, OH and halogen atoms, which are from separate first-order PBE0 runs in our DFT code.", "CCSD(T)": "On restricted Hartree–Fock orbitals with a frozen core, in def2-TZVPP, plus MP2's change on going to def2-QZVPP. It isn't extrapolated to a complete basis. Transition metals' outer s and p shells, and the d shells of Ga to Br and In to I, are correlated in these valence bases with no counterpoise correction, which overbinds their saddles and complexes (by up to 26 kJ/mol, or 39%, in a few tests in MP2).", "thermal_terms": "Ideal gases at 1 bar, of rigid rotors with unscaled harmonic vibrations, each in one conformer. The entropy of modes under about 100 cm⁻¹ is damped by Grimme's formula. All the methods share these terms.", "rates": "Transition-state theory from the free reactants over each saddle, with Eckart's tunnelling. That is in series with their meeting, as hard spheres 5 Å across, and with the products' parting, by detailed balance with such a meeting (or for a single product, with its falling apart at kT/h). They're forward rates, in the limit of high pressure, with any complex in a steady state. An error of 10 kJ/mol changes one eightfold at 300 °C. The shared entropies' error can be tenfold too, and isn't in the spread."}, "known_errors": ["Against measurements on small molecules, ωB97M-V missed three of our five marks. Its reaction enthalpies are off by 7 kJ/mol on average (8%) in 27 cases with no transition metal, which passed, and by 20 (24%) in 14 with one, which missed. Its 16 rates of abstraction are off threefold on average, which passed. Its 12 other rates are off twentyfold, and their changes between like cases by 106%, which missed. The worst are its only two of transition metals: Ti(NMe2)4 with NH3 is ten million times too slow, for no known reason, and Fe(CO)4 with H2, which changes spin, 20,000 times too fast. Its 20 activation energies are off by 7 kJ/mol (42%), which missed. In that order CCSD(T), which lacks that Ti case, is off by 6%, 16%, elevenfold, eightfold and 21%. Four more cases have no calculated rate. Nearly all the rates are of silanes and germanes, and none is of Mo, W, Ru, Rh or Ir, nor of an exchange between centres, a silylation, an addition to an oxo or a transfer of O.", "In 47 random cases with a rate, most of them small, a separate search from other random starts gave one over ten times higher in 1 (2%), by 300,000 times, and over ten times lower in 2.", "DFT refines only the potential's lowest saddle for a stage, unless that fails. "], "molecules": {"Ru(C6H6)": {"repeated": "So it was repeated in ωB97X-V, which gave any structure and vibrations here. ", "spin": "triplet", "other_spins_over_it_kJ_mol": {"singlet, as one determinant that mixes spins (⟨S²⟩ is 1.01 in ωB97M-V), so the pure spin's gap can be twice this": {"ωB97M-V": 33.9, "PW6B95-D3(BJ)": 31.0, "PBE0-D3(BJ)": 33.7, "r²SCAN-D4": 37.4}}, "charges_e": ["Ru +0.20"], "dipole_D": 0.64, "symmetry_number": 6}, "CH4": {"spin": "singlet", "reacting_bonds": ["C–H 1.10 Å, order 1.00"], "dipole_D": 0.0, "symmetry_number": 12}, "RuH(C6H6)(CH3)": {"spin": "singlet", "reacting_bonds": ["Ru–C 2.05 Å, order 0.99", "Ru–H 1.60 Å, order 0.89"], "charges_e": ["Ru +0.33"], "dipole_D": 3.14, "symmetry_number": 1}}, "the_parted_bond_in_the_product": "C–H 2.37 Å, order 0.05", "reaction_enthalpy_at_298_K_kJ_mol": {"ωB97M-V": -67.8, "PW6B95-D3(BJ)": -63.4, "PBE0-D3(BJ)": -71.4, "r²SCAN-D4": -98.3, "CCSD(T)": -91.7, "range": "34.9 kJ/mol, 44% of their mean size", "signs": "agree"}, "of_which_zero_point_kJ_mol": 1.9, "reaction_entropy_at_298_K_J_mol_K": -131.4, "ωB97M-V_reaction_free_energy_at_1_bar_kJ_mol": {"100 °C": -18.5, "200 °C": -5.0, "300 °C": 8.2, "400 °C": 21.3}, "rates": {"whole_spin": "singlet", "caution": "Some of these results are doubtful; see the notes after them.", "°C": [100, 200, 300, 400], "log10_rate_constant_cm3_per_molecule_and_s": {"ωB97M-V": [-15.4, -14.8, -14.4, -14.0], "PW6B95-D3(BJ)": [-15.8, -15.1, -14.6, -14.2], "PBE0-D3(BJ)": [-14.8, -14.3, -14.0, -13.7], "r²SCAN-D4": [-13.1, -12.9, -12.8, -12.7], "range": [2.7, 2.2, 1.8, 1.5]}, "ωB97M-V_log10_chance_per_collision": [-6.2, -5.6, -5.2, -4.9], "ωB97M-V_limited_at_300_°C_by": "a saddle", "ωB97M-V_tunnelling_factor_at_the_highest_saddle": [1.5, 1.3, 1.2, 1.1], "notes_on_the_results": {"caution": ["The triplet path has no rate, and may lie lower, so the real rate may be far higher than the one given."]}}, "doubts": ["A single product has to lose its energy in collisions, so at a reactor's low pressure the rate can be far lower, or the product may fall apart in another way.", "Some of these results are doubtful; see the notes after them."], "notes_on_the_results": {"doubts": ["The singlet saddle mixes spins (⟨S²⟩ is 0.98 in ωB97M-V, for 0), so one determinant describes it poorly, and nothing was projected out.", "DFT didn't confirm the potential's lowest saddle for a stage of the singlet path, so the one given is from its next, which was up to 39 kJ/mol higher.", "The rate is the singlet path's, which the reactants in their lowest spins can reach only by a change of spin. That crossing wasn't calculated, and can make it far slower.", "Only one of the two searches found the lowest saddle, and it found no other near it. So this pair's saddles are easily missed, and a far lower one may exist.", "The triplet path has no rate, and may lie lower, so the real rate may be far higher than the one given."]}, "run_times": ["search over shapes, conformers and spins, with the learned potential OrbMol-v2, 3 runs (5 to 18 atoms): 9 to 90 s each on 4 vCPUs (AMD EPYC, Intel Xeon).", "ωB97X-D3(BJ) relaxations and vibrations, and single points in four functionals, in PySCF, 2 runs (13 to 18 atoms): 1,078 to 1,203 s each on 8 vCPUs (AMD EPYC).", "ωB97X-D3(BJ) relaxations and vibrations, and single points in four functionals, in PySCF (5 atoms): 15 s on 4 vCPUs (AMD EPYC).", "search for a reaction's path, with the learned potential OrbMol-v2, 4 runs (18 atoms): 273 to 1,277 s each on 16 vCPUs (AMD EPYC, Intel Xeon).", "ωB97X-D3(BJ) saddle search and vibrations, and single points in four functionals, in PySCF, 2 runs (18 atoms): 6,473 to 11,983 s each on 8 vCPUs (AMD EPYC).", "ωB97X-V saddle search and vibrations, and single points in four functionals, in PySCF (18 atoms): 14,841 s on 16 vCPUs (AMD EPYC).", "ωB97X-D3(BJ) descents from a saddle, in PySCF (18 atoms): 1,950 s on 8 vCPUs (Intel Xeon).", "CCSD(T) in a triple-zeta basis, and MP2 in that and a quadruple-zeta one, in PySCF, 3 runs (13 to 18 atoms): 4,194 to 8,299 s each on 32 vCPUs (AMD EPYC, Intel Xeon).", "ωB97X-V relaxations and vibrations, and single points in four functionals, in PySCF (13 atoms): 893 s on 16 vCPUs (AMD EPYC).", "CCSD(T) in a triple-zeta basis, and MP2 in that and a quadruple-zeta one, in PySCF (5 atoms): 7 s on 4 vCPUs (AMD EPYC)."]}